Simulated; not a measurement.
{"formula": "RaLaMgRuO6", "space_group": "I-4", "property": "orbital make-up of the electronic states", "method": {"name": "r²SCAN, with Löwdin's projections of the states", "program": "our DFT code", "known_error": "In our tests on 61 crystals, our DFT code and VASP agreed within 0.05 eV on a centre and 1 point on a share nine times in ten, but another choice of orbitals often changes a share by 10 to 60% of itself, and typically moves a centre by 0.1 eV, or by 0.3 for an early metal's d and 0.7 for a metal's p."}, "notes": ["Our DFT code projects the states on free atoms' orbitals, made orthogonal by Löwdin's method, and our own script averages over energy, so counts and shares are approximate.", "A shell's centre is the mean energy of the middle 80% of its filled states, over all its element's atoms, and its marks are the means around their 10% and 90% points. Its count includes its share of the bonds, so a formally empty shell has one too.", "What a shell has below the lowest energy that is counted, as in the 2s bands of N, O and F, is left out, so its count can be short.", "Energies are from the valence-band top, and states are counted down to −12 eV. A shell may have gaps between its marks, so its centre is a mean and needn't be a level. Weight in a distant band can pull a mark far out, and the centre too.", "The shares of the highest filled and the lowest empty state are means over any states that are degenerate with them. Those within 0.3 eV can differ, since a flatter band nearby can outweigh that state.", "The rest of the states lies in shells that aren't named, such as most elements' outer s, or in no orbital, as between the atoms. Most metals' empty p shells aren't projected on, so their neighbours' counts and shares take in part of that weight.", "The empty d shell of Ra is projected on for the shares, and not for the counts.", "The d shells of Ra and La are wide enough to take in part of the neighbours' states, so their weight in the filled states can be too high.", "The f shell of La is empty in the free atom, so its count is mixed in from other states, and its weight in the filled states depends much on the projection.", "The values leave out spin–orbit coupling.", "The remaining notes are on the crystal's structure and ground state.", "Nearly all the compounds of Ra from which the hull is built are copies of like elements' compounds, so a missing competing phase is likelier than usual.", "The magnetic orders were compared without spin–orbit coupling, which is strong on Ru, and can change which is lowest.", "r²SCAN can choose the wrong magnetic order, or give one to a crystal that really has none."], "caution": "The crystal's structure or ground state is in some doubt; see the notes after the results.", "structure": {"cell": {"a": 5.648, "c": 8.133}, "sites": [["Ra", "2a", 0, 0, 0], ["La", "2b", 0, 0, 0.5], ["Mg", "2c", 0, 0.5, 0.25], ["Ru", "2d", 0, 0.5, 0.75], ["O", "4f", 0, 0.5, 0.5084], ["O", "8g", 0.2017, 0.2176, 0.7312]], "relaxed_in": "r²SCAN", "starting_structure": "a guess, made by putting other elements into another crystal's structure, with its cell estimated from like compounds, by learned potentials and a fit to DFT's volumes"}, "values": {"filled_shells": {"La 5d": {"electrons_per_atom": 1.1, "centre_eV": -3.11, "lower_mark_eV": -6.0, "upper_mark_eV": -1.1}, "La 4f": {"electrons_per_atom": 0.2, "centre_eV": -2.24, "lower_mark_eV": -4.7, "upper_mark_eV": -0.8}, "Ru 4d": {"electrons_per_atom": 5.6, "centre_eV": -4.11, "lower_mark_eV": -5.8, "upper_mark_eV": -0.3}, "O 2p": {"electrons_per_atom": 5.0, "centre_eV": -2.67, "lower_mark_eV": -5.3, "upper_mark_eV": -0.9}}, "shares_within_0.3_eV_of_the_valence_band_top_percent": {"O 2p": 57, "Ru 4d": 35, "La 5d": 2, "Ra 6d": 1, "La 4f": 1, "the rest": 4}, "shares_within_0.3_eV_of_the_conduction_band_bottom_percent": {"Ru 4d": 61, "O 2p": 31, "La 5d": 3, "Ra 6d": 1, "La 4f": 1, "the rest": 3}, "shares_of_the_highest_filled_state_percent": {"O 2p": 57, "Ru 4d": 37, "La 5d": 2, "Ra 6d": 1, "La 4f": 1, "the rest": 2}, "shares_of_the_lowest_empty_state_percent": {"Ru 4d": 62, "O 2p": 27, "La 5d": 4, "Ra 6d": 2, "La 4f": 1, "the rest": 4}}, "ground_state": {"method": "r²SCAN", "program": "our DFT code", "energy_above_hull_meV_per_atom": 48, "magnetic_order": "antiferromagnetic"}, "notes_on_the_results": {"notes": ["The remaining notes are on the crystal's structure and ground state.", "Without a U, the gap in r²SCAN of a compound with moments on an open d shell can be several times too narrow."]}, "run_times": {"this_property": ["Our DFT code, r²SCAN single point with density of states, 2 runs (20 atoms, 100 k-points, 700-point k-mesh for the density of states, spin-polarised): 2.2 to 2.3 min each on 16 vCPUs (Intel Xeon).", "Of these, the runs added for the analysis of the shells (methods run: r²SCAN) used 37 vCPU-minutes.", "Of these, the runs added for the analysis of the band edges (methods run: r²SCAN) used 35 vCPU-minutes.", "A calculation may also rest on runs that weren't added for it."]}}